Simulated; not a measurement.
{"subject": "Diffusion of C as an interstitial along the (011) twin boundary of TiSi2 (C54)", "series": ["Interstitials diffusing along the (011) twin boundary of TiSi2 (C54), in which the moving element changes", "Diffusion of C as an interstitial along grain boundaries of TiSi2 (C54), in which the boundary changes"], "method": "Plane-wave PAW r²SCAN, at a cutoff of 390 eV, with no spin–orbit coupling, zero-point energy, tunnelling or entropy. The periodic cell has 192 sites and one defect, 11.2 Å from its images. Its size is fixed, as are the atoms at its second boundary, 12.0 Å away. The perfect crystal's cell has 96 sites, and meshes that are about as dense. A learned potential proposed the defect's forms and the hops between them, some of several atoms at once, within about 4.5 Å of the boundary. An optimiser of ours then relaxed on r²SCAN's forces the forms that might be lowest, and the forms and saddles of the lowest routes, aiming at 0.03 eV/Å, on 4 k-points and with a Gaussian smearing of 0.25 eV. Those runs had no spin. Hops in which atoms pass from site to site in a ring round the cell, or that take an antisite about half its width from the rest of the defect, were left out. Each relaxed hop was traced from end to end, in steps that move no atom by more than about 1 Å, so a short one may have no points but its ends and its top. No frequencies were calculated. Each energy is a single point on 22 k-points, with a search for lower electronic states, extrapolated from a smearing of 0.15 eV. There the program solves a few k-points and interpolates to the rest, and the search's trials take a coarser mesh. The other methods are such single points on r²SCAN's deciding structures, on 22 k-points, scaled to their own volume of TiSi2: PBEsol (390 eV, lengths × 0.996) and RPBE (390 eV, lengths × 1.0114). Lengths, charges and moments are r²SCAN's. A route is a chain of hops that carries C on without end, at least partly along the named direction, and its migration barrier is its highest point over that defect's lowest form. Each migration barrier counts from the lowest state in its own cell, so where the boundary binds the mover it can have a higher one than the crystal and still carry more.", "known_errors": "In random cases without a gap, a second search, twice as hard and on another potential, changed the easiest direction's value by 0.03 eV on average (2% of the mean value), and by over 0.1 eV in 4 of 32, and the other direction's by 0.02 eV on average (1% of the mean value), and by over 0.1 eV in 3 of 32. In tests, mostly of metals' grain boundaries, a new search in a cell of about twice the area changed the easiest direction's value by 0.15 eV on average (8% of the mean value), and by over 0.1 eV in 7 of 12, and the other direction's by 0.13 eV on average (6% of the mean value), and by over 0.1 eV in 3 of 11. One ordered boundary or interface at 0 K isn't a real one, which is more disordered and has many routes.", "lab_check": "Too few measurements could be compared to pass or fail our migration barriers in conducting compounds. The mean error of r²SCAN was 1.56 eV for 3 loosely measured activation energies of guests in films of TiN (205% of their size, with all of ours too high). Such measurements disagree widely, and a film may have open gaps between its grains.", "clean_boundary": {"method": "r²SCAN", "crystal": "C54", "disorientation_deg": 88.03, "energy_J_m2": 0.273, "excess_volume_A": 0.12, "work_of_separation_J_m2": 3.71, "roomiest_hole_radius_A": 2.19, "roomiest_hole_radius_in_the_bulk_A": 1.74, "repeat_in_coincidence_cells": 1, "found_by": "A search of 1,394 trials on interatomic potentials, ranked by the learned PET-MAD, varied the grains' slide, the boundary's number of atoms and its repeat, at the crystal's composition. r²SCAN relaxed the lowest candidates, and this is the lowest of those that ended soundly, or the simplest that ties with it."}, "in_the_perfect_crystal": [{"defect": "C as an interstitial", "searched": {"PET-MAD": {"starts": 45, "forms": 7, "paths": 231}, "r²SCAN": {"forms": 3, "paths": 7, "further_tops_looked_at": 30}}, "forms": [{"form": "A", "C": {"neighbours_A": {"Si": [1.91, 1.91, 2.01, 2.01]}, "next_atom_beyond_those_A": 2.51, "Voronoi_volume_A3": 8.9, "Bader_charge_e": -2.71}, "over_the_lowest_form_eV": {"r²SCAN": 0.0}}, {"form": "B", "C": {"neighbours_A": {"Si": [1.85, 1.99, 2.02], "Ti": [1.92]}, "next_atom_beyond_those_A": 2.43, "Voronoi_volume_A3": 9.4, "Bader_charge_e": -2.38}, "over_the_lowest_form_eV": {"r²SCAN": 0.9}}], "main_hops": [{"hop": 1, "between_forms": ["B", "B"], "atoms_that_move_A": [["C", 1.33]], "C_at_the_top": {"neighbours_A": {"Si": [1.79, 2.2, 2.33], "Ti": [1.89, 2.34, 2.35]}, "next_atom_beyond_those_A": 2.77, "Voronoi_volume_A3": 9.6, "Bader_charge_e": -1.97}, "top_over_its_two_ends_eV": {"r²SCAN": [0.04, 0.04]}, "top_over_the_lowest_form_eV": {"r²SCAN": 0.93}}, {"hop": 2, "between_forms": ["A", "B"], "atoms_that_move_A": [["C", 1.19]], "C_at_the_top": {"neighbours_A": {"Si": [1.89, 1.89, 2.0], "Ti": [2.0]}, "next_atom_beyond_those_A": 2.35, "Voronoi_volume_A3": 9.4, "Bader_charge_e": -2.46}, "top_over_its_two_ends_eV": {"r²SCAN": [0.98, 0.08]}, "top_over_the_lowest_form_eV": {"r²SCAN": 0.98}}], "lowest_route_in_any_direction": {"hops_in_a_repeat": 6, "repeat_A": 4.78, "highest_hop": 2, "migration_barrier_eV": {"r²SCAN": 0.98, "PBEsol": 0.94, "RPBE": 0.84}}}], "at_the_boundary": [{"defect": "C as an interstitial", "searched": {"PET-MAD": {"starts": 84, "forms": 25, "paths": 630}, "r²SCAN": {"forms": 10, "paths": 9, "further_tops_looked_at": 26}}, "forms": [{"form": "A", "C": {"height_A": 3.58, "neighbours_A": {"Si": [1.92, 1.93, 2.01, 2.03]}, "next_atom_beyond_those_A": 2.47, "Voronoi_volume_A3": 9.0, "Bader_charge_e": -2.68}, "over_the_lowest_form_eV": {"r²SCAN": 0.0}}, {"form": "B", "C": {"height_A": 0.91, "neighbours_A": {"Si": [1.88, 1.89, 2.02]}, "next_atom_beyond_those_A": 2.41, "Voronoi_volume_A3": 9.9, "Bader_charge_e": -2.43}, "over_the_lowest_form_eV": {"r²SCAN": 0.24}}, {"form": "C", "C": {"height_A": 1.15, "neighbours_A": {"Si": [1.77, 1.83], "Ti": [1.92]}, "next_atom_beyond_those_A": 2.26, "Voronoi_volume_A3": 9.9, "Bader_charge_e": -2.41}, "over_the_lowest_form_eV": {"r²SCAN": 0.24}}, {"form": "D", "C": {"height_A": 0.12, "neighbours_A": {"Ti": [1.94, 2.07], "Si": [2.05, 2.14, 2.19]}, "next_atom_beyond_those_A": 2.45, "Voronoi_volume_A3": 9.5, "Bader_charge_e": -1.94}, "over_the_lowest_form_eV": {"r²SCAN": 0.62}}, {"form": "E", "C": {"height_A": 1.6, "neighbours_A": {"Si": [1.78, 1.78], "Ti": [1.95, 2.11]}, "next_atom_beyond_those_A": 2.48, "Voronoi_volume_A3": 9.9, "Bader_charge_e": -2.43}, "over_the_lowest_form_eV": {"r²SCAN": 0.74}}, {"form": "F", "C": {"height_A": 0.84, "neighbours_A": {"Si": [1.81, 2.01, 2.12], "Ti": [1.9, 2.23]}, "next_atom_beyond_those_A": 2.77, "Voronoi_volume_A3": 10.3, "Bader_charge_e": -2.29}, "over_the_lowest_form_eV": {"r²SCAN": 0.75}}, {"form": "G", "C": {"height_A": 1.47, "neighbours_A": {"Ti": [1.91, 1.92], "Si": [2.06, 2.07, 2.1, 2.22]}, "next_atom_beyond_those_A": 3.22, "Voronoi_volume_A3": 8.8, "Bader_charge_e": -2.23}, "over_the_lowest_form_eV": {"r²SCAN": 0.79}}], "main_hops": [{"hop": 1, "between_forms": ["E", "B"], "atoms_that_move_A": [["C", 1.47]], "C_at_the_top": {"height_A": 1.31, "neighbours_A": {"Si": [1.79, 1.81], "Ti": [2.07, 2.2]}, "next_atom_beyond_those_A": 2.55, "Voronoi_volume_A3": 10.6, "Bader_charge_e": -2.38}, "top_over_its_two_ends_eV": {"r²SCAN": [0.03, 0.54]}, "top_over_the_lowest_form_eV": {"r²SCAN": 0.77}}, {"hop": 2, "between_forms": ["D", "C"], "atoms_that_move_A": [["C", 1.82]], "C_at_the_top": {"height_A": 0.39, "neighbours_A": {"Si": [1.91, 2.0], "Ti": [1.91, 1.94]}, "next_atom_beyond_those_A": 2.44, "Voronoi_volume_A3": 9.8, "Bader_charge_e": -2.08}, "top_over_its_two_ends_eV": {"r²SCAN": [0.23, 0.61]}, "top_over_the_lowest_form_eV": {"r²SCAN": 0.84}}, {"hop": 3, "between_forms": ["F", "E"], "atoms_that_move_A": [["C", 0.94]], "C_at_the_top": {"height_A": 1.11, "neighbours_A": {"Si": [1.82, 1.91, 2.39], "Ti": [2.09, 2.24]}, "next_atom_beyond_those_A": 2.66, "Voronoi_volume_A3": 10.6, "Bader_charge_e": -2.26}, "top_over_its_two_ends_eV": {"r²SCAN": [0.13, 0.14]}, "top_over_the_lowest_form_eV": {"r²SCAN": 0.88}}, {"hop": 4, "between_forms": ["G", "E"], "atoms_that_move_A": [["C", 1.2]], "C_at_the_top": {"height_A": 1.09, "neighbours_A": {"Si": [1.84, 2.1, 2.24], "Ti": [1.89, 2.05]}, "next_atom_beyond_those_A": 2.57, "Voronoi_volume_A3": 9.8, "Bader_charge_e": -2.11}, "top_over_its_two_ends_eV": {"r²SCAN": [0.16, 0.22]}, "top_over_the_lowest_form_eV": {"r²SCAN": 0.96}}, {"hop": 5, "between_forms": ["C", "G"], "atoms_that_move_A": [["C", 1.39]], "C_at_the_top": {"height_A": 1.45, "neighbours_A": {"Si": [1.87, 1.88], "Ti": [1.89, 1.97]}, "next_atom_beyond_those_A": 2.6, "Voronoi_volume_A3": 9.3, "Bader_charge_e": -2.21}, "top_over_its_two_ends_eV": {"r²SCAN": [0.73, 0.17]}, "top_over_the_lowest_form_eV": {"r²SCAN": 0.97}}, {"hop": 6, "between_forms": ["F", "B"], "atoms_that_move_A": [["C", 1.65], ["Si", 0.95]], "C_at_the_top": {"height_A": 1.24, "neighbours_A": {"Si": [1.84, 1.86], "Ti": [1.95, 1.95]}, "next_atom_beyond_those_A": 2.54, "Voronoi_volume_A3": 9.8, "Bader_charge_e": -2.2}, "top_over_its_two_ends_eV": {"r²SCAN": [0.28, 0.79]}, "top_over_the_lowest_form_eV": {"r²SCAN": 1.03}}], "lowest_route_along_[100]": {"hops_in_a_repeat": 6, "repeat_A": {"[100]": 4.78, "[01-1]": 0.0}, "highest_hop": 6, "migration_barrier_eV": {"r²SCAN": 1.03, "PBEsol": 1.08, "RPBE": 0.86}}, "lowest_route_along_[01-1]": {"hops_in_a_repeat": 10, "repeat_A": {"[100]": 0.0, "[01-1]": 5.92}, "highest_hop": 5, "migration_barrier_eV": {"r²SCAN": 0.97, "PBEsol": 1.05, "RPBE": 0.82}}}], "result": {"in the perfect crystal": {"migration_barrier_eV": {"r²SCAN": 0.98, "PBEsol": 0.94, "RPBE": 0.84}}, "along [100]": {"migration_barrier_eV": {"r²SCAN": 1.03, "PBEsol": 1.08, "RPBE": 0.86}}, "along [01-1]": {"migration_barrier_eV": {"r²SCAN": 0.97, "PBEsol": 1.05, "RPBE": 0.82}}, "segregation_energy_eV_negative_if_bound": {"r²SCAN": -0.14, "PBEsol": -0.18, "RPBE": -0.13}, "easiest_top_over_the_lowest_state_in_the_perfect_crystal_eV": {"r²SCAN": 0.83, "PBEsol": 0.87, "RPBE": 0.69}, "easiest_direction_less_the_perfect_crystal_eV": {"r²SCAN": -0.01, "PBEsol": 0.11, "RPBE": -0.02}, "agreement": "In PBEsol the migration barrier is higher along the boundary. In r²SCAN and RPBE the difference is within 0.05 eV of zero. They span 0.13 eV, or 118% of the largest.", "with_the_segregation_energy_counted": {"about": "That difference plus the segregation energy is the change in the activation energy of the flux that this defect carries, while it's dilute and in equilibrium with the perfect crystal. A strongly bound one soon fills its sites, and then gains less. Another defect may carry more.", "easiest_direction_less_the_perfect_crystal_eV": {"r²SCAN": -0.14, "PBEsol": -0.07, "RPBE": -0.15}, "agreement": "The methods agree on the sign. In r²SCAN, PBEsol and RPBE that flux has a lower activation energy along the boundary. They span 0.08 eV, or 53% of the largest."}, "log10_rates": {"about": "The common logarithm of (kT/h) exp(−E/kT), per second, with that migration barrier as E. The prefactor is assumed, and entropies and correlation are left out, so it may be off by a few powers of ten. It's for a defect that is already there.", "at_100_C": {"easiest direction": {"r²SCAN": -0.2, "PBEsol": -1.3, "RPBE": 1.8, "spread": 3.1}, "perfect crystal": {"r²SCAN": -0.3, "PBEsol": 0.2, "RPBE": 1.5, "spread": 1.8}}, "at_400_C": {"easiest direction": {"r²SCAN": 5.9, "PBEsol": 5.3, "RPBE": 7.0, "spread": 1.7}, "perfect crystal": {"r²SCAN": 5.8, "PBEsol": 6.1, "RPBE": 6.9, "spread": 1.1}}}}, "structures": {"of": "C as an interstitial, at the boundary, relaxed in r²SCAN", "cell_A": [[9.5577, 5.9227, 0.0], [-9.5577, 5.9227, 0.0], [0.0, 0.0, 23.9105]], "boundary_at_z_A": 11.96, "symbols": "Ti Ti Si Si Si Si Si Si Si Si Ti Ti Si Si Si Si Si Si Si Si Ti Ti Si Si Si Si Si Si Si Si Ti Ti Si Si Si Si Si Si Si Si Ti Ti Si Si Si Si Ti Ti Si Si Si Si Ti Ti Si Si Si Si Ti Ti Si Si Si Si Ti Ti Si Si Si Si Ti Ti Si Si Si Si Ti Ti Ti Ti Si Si Si Si Ti Ti Si Si Si Si Ti Ti Si Si Si Si Ti Ti Si Si Si Si Ti Ti Si Si Si Si Ti Ti Si Si Si Si Ti Ti Ti Ti Si Si Si Si Ti Ti Si Si Si Si Ti Ti Si Si Si Si Ti Ti Si Si Si Si Ti Ti Si Si Si Si Ti Ti Si Si Si Si Ti Ti Ti Ti Si Si Si Si Ti Ti Si Si Si Si Ti Ti Si Si Si Si Ti Ti Si Si Si Si Ti Ti Si Si Si Si Ti Ti Si Si Si Si Ti Ti C", "lowest_form_A": [[-4.14, 10.6, 0.0], [-0.64, 7.63, 0.0], [-1.78, 11.53, 1.15], [-3.0, 8.57, 1.15], [-0.6, 9.53, 1.99], [-4.18, 6.57, 1.99], [-0.6, 9.53, 21.92], [-4.18, 6.57, 21.92], [-3.0, 8.57, 22.76], [-1.78, 11.53, 22.76], [0.64, 4.67, 0.0], [4.14, 1.71, 0.0], [3.0, 5.61, 1.15], [1.78, 2.65, 1.15], [4.18, 3.61, 1.99], [0.6, 0.65, 1.99], [4.18, 3.61, 21.92], [0.6, 0.65, 21.92], [1.78, 2.65, 22.76], [3.0, 5.61, 22.76], [0.64, 10.6, 0.0], [4.14, 7.63, 0.0], [3.0, 11.53, 1.15], [1.78, 8.57, 1.15], [4.18, 9.53, 1.99], [0.6, 6.57, 1.99], [4.18, 9.53, 21.92], [0.6, 6.57, 21.92], [1.78, 8.57, 22.76], [3.0, 11.53, 22.76], [5.42, 10.6, 0.0], [8.92, 7.63, 0.0], [7.78, 11.53, 1.15], [6.56, 8.57, 1.15], [8.95, 9.53, 1.99], [5.38, 6.57, 1.99], [8.95, 9.53, 21.92], [5.38, 6.57, 21.92], [6.56, 8.57, 22.76], [7.78, 11.53, 22.76], [-1.78, 7.5, 3.04], [-3.0, 10.46, 3.02], [-4.19, 8.44, 4.0], [-0.6, 11.39, 3.98], [-1.8, 9.45, 5.03], [-2.99, 6.48, 5.02], [-0.59, 7.4, 5.98], [-4.21, 10.38, 6.04], [-1.81, 11.27, 6.94], [-2.97, 8.3, 6.93], [-4.19, 6.33, 7.98], [-0.61, 9.32, 7.98], [-3.08, 10.25, 8.94], [-1.78, 7.28, 8.94], [-4.17, 8.18, 10.06], [-0.62, 11.17, 9.97], [-1.8, 9.18, 10.81], [-2.98, 6.17, 10.81], [-0.64, 7.14, 11.96], [-4.13, 10.06, 12.02], [-3.0, 6.19, 13.12], [-1.77, 9.16, 13.12], [-4.17, 8.18, 13.98], [-0.61, 11.17, 13.96], [-3.01, 10.24, 14.99], [-1.78, 7.28, 14.99], [-0.6, 9.31, 15.94], [-4.19, 6.34, 15.95], [-3.0, 8.3, 16.99], [-1.79, 11.26, 16.99], [-4.19, 10.35, 17.94], [-0.6, 7.38, 17.94], [-2.99, 6.47, 18.9], [-1.79, 9.43, 18.89], [-0.59, 11.38, 19.93], [-4.19, 8.42, 19.93], [-1.78, 7.49, 20.88], [-3.0, 10.45, 20.89], [3.0, 1.58, 3.03], [1.79, 4.54, 3.04], [0.59, 2.5, 3.98], [4.2, 5.47, 3.97], [2.99, 3.53, 5.07], [1.78, 0.55, 5.02], [4.18, 1.47, 5.98], [0.62, 4.44, 6.0], [2.95, 5.46, 6.82], [1.78, 2.37, 6.95], [0.57, 0.43, 7.98], [4.31, 3.11, 8.02], [1.84, 4.34, 8.94], [2.97, 1.31, 8.96], [0.59, 2.28, 9.96], [4.02, 5.18, 10.28], [2.93, 3.12, 10.85], [1.75, 0.27, 10.83], [4.14, 1.16, 12.01], [0.62, 4.17, 11.97], [1.76, 0.27, 13.13], [3.02, 3.23, 13.14], [0.6, 2.28, 13.96], [4.17, 5.24, 13.98], [1.77, 4.32, 14.99], [3.0, 1.35, 14.99], [4.18, 3.38, 15.95], [0.58, 0.43, 15.95], [1.78, 2.38, 16.99], [2.99, 5.34, 16.99], [0.59, 4.43, 17.94], [4.18, 1.46, 17.94], [1.78, 0.54, 18.89], [2.99, 3.5, 18.89], [4.19, 5.46, 19.94], [0.59, 2.5, 19.93], [3.0, 1.57, 20.88], [1.78, 4.53, 20.89], [3.0, 7.51, 3.02], [1.77, 10.46, 3.02], [0.56, 8.46, 3.98], [4.19, 11.4, 3.97], [2.97, 9.47, 5.0], [1.73, 6.53, 4.96], [4.18, 7.46, 5.91], [0.58, 10.36, 5.99], [2.97, 11.27, 6.94], [1.79, 8.31, 6.92], [0.59, 6.36, 7.99], [4.17, 9.32, 7.97], [1.76, 10.25, 8.93], [3.03, 7.22, 8.9], [0.59, 8.22, 9.95], [4.17, 11.14, 9.97], [2.98, 9.14, 10.8], [1.73, 6.23, 10.82], [4.14, 7.15, 11.97], [0.62, 10.09, 11.96], [1.77, 6.2, 13.12], [2.98, 9.17, 13.12], [0.6, 8.2, 13.96], [4.17, 11.15, 13.97], [1.77, 10.24, 15.0], [2.99, 7.28, 14.99], [4.18, 9.31, 15.95], [0.58, 6.35, 15.94], [1.78, 8.3, 16.99], [2.99, 11.26, 16.99], [0.59, 10.35, 17.94], [4.18, 7.38, 17.94], [1.78, 6.47, 18.89], [2.99, 9.43, 18.89], [4.19, 11.38, 19.94], [0.59, 8.42, 19.93], [3.0, 7.49, 20.88], [1.78, 10.45, 20.89], [7.78, 7.5, 3.02], [6.56, 10.47, 3.02], [5.38, 8.45, 3.95], [8.98, 11.4, 3.98], [7.8, 9.45, 5.0], [6.56, 6.49, 5.02], [8.95, 7.39, 5.98], [5.37, 10.37, 5.97], [7.78, 11.27, 6.94], [6.63, 8.38, 6.88], [5.41, 6.5, 7.87], [8.98, 9.32, 7.98], [6.56, 10.23, 8.93], [7.75, 7.28, 8.93], [5.36, 8.17, 9.94], [8.96, 11.16, 9.96], [7.77, 9.17, 10.81], [6.55, 6.19, 10.82], [8.91, 7.14, 11.96], [5.4, 10.09, 11.96], [6.54, 6.21, 13.13], [7.77, 9.17, 13.12], [5.38, 8.21, 13.97], [8.95, 11.16, 13.96], [6.55, 10.24, 15.0], [7.77, 7.28, 14.99], [8.96, 9.31, 15.95], [5.36, 6.35, 15.95], [6.56, 8.3, 16.99], [7.77, 11.26, 16.99], [5.37, 10.35, 17.94], [8.96, 7.38, 17.94], [6.56, 6.47, 18.89], [7.77, 9.43, 18.9], [8.97, 11.38, 19.93], [5.37, 8.42, 19.93], [7.78, 7.49, 20.88], [6.56, 10.45, 20.89], [4.17, 5.0, 8.38]], "top_of_the_easiest_route_A": [[-4.14, 10.6, 0.0], [-0.64, 7.63, 0.0], [-1.78, 11.53, 1.15], [-3.0, 8.57, 1.15], [-0.6, 9.53, 1.99], [-4.18, 6.57, 1.99], [-0.6, 9.53, 21.92], [-4.18, 6.57, 21.92], [-3.0, 8.57, 22.76], [-1.78, 11.53, 22.76], [0.64, 4.67, 0.0], [4.14, 1.71, 0.0], [3.0, 5.61, 1.15], [1.78, 2.65, 1.15], [4.18, 3.61, 1.99], [0.6, 0.65, 1.99], [4.18, 3.61, 21.92], [0.6, 0.65, 21.92], [1.78, 2.65, 22.76], [3.0, 5.61, 22.76], [0.64, 10.6, 0.0], [4.14, 7.63, 0.0], [3.0, 11.53, 1.15], [1.78, 8.57, 1.15], [4.18, 9.53, 1.99], [0.6, 6.57, 1.99], [4.18, 9.53, 21.92], [0.6, 6.57, 21.92], [1.78, 8.57, 22.76], [3.0, 11.53, 22.76], [5.42, 10.6, 0.0], [8.92, 7.63, 0.0], [7.78, 11.53, 1.15], [6.56, 8.57, 1.15], [8.95, 9.53, 1.99], [5.38, 6.57, 1.99], [8.95, 9.53, 21.92], [5.38, 6.57, 21.92], [6.56, 8.57, 22.76], [7.78, 11.53, 22.76], [-1.78, 7.5, 3.02], [-3.0, 10.46, 3.02], [-4.18, 8.42, 3.97], [-0.59, 11.39, 3.97], [-1.78, 9.44, 5.01], [-2.98, 6.48, 5.01], [-0.59, 7.39, 5.96], [-4.17, 10.36, 5.96], [-1.78, 11.28, 6.91], [-2.98, 8.31, 6.91], [-4.18, 6.36, 7.96], [-0.58, 9.33, 7.94], [-3.0, 10.26, 8.88], [-1.77, 7.29, 8.9], [-4.17, 8.22, 9.94], [-0.58, 11.2, 9.92], [-1.75, 9.22, 10.71], [-3.0, 6.23, 10.81], [-0.57, 7.07, 11.68], [-4.14, 10.11, 11.94], [-3.07, 6.2, 13.14], [-1.84, 9.36, 13.01], [-4.19, 8.23, 13.97], [-0.58, 11.17, 13.98], [-3.01, 10.28, 15.02], [-1.82, 7.29, 15.13], [-0.6, 9.38, 16.0], [-4.24, 6.35, 15.97], [-3.03, 8.34, 17.05], [-1.8, 11.3, 17.0], [-4.2, 10.38, 17.94], [-0.61, 7.39, 17.96], [-3.01, 6.47, 18.9], [-1.79, 9.45, 18.91], [-0.6, 11.4, 19.94], [-4.2, 8.44, 19.94], [-1.78, 7.5, 20.88], [-3.0, 10.46, 20.9], [3.0, 1.57, 3.02], [1.78, 4.53, 3.02], [0.6, 2.5, 3.96], [4.19, 5.46, 3.97], [3.0, 3.51, 5.01], [1.8, 0.55, 5.01], [4.19, 1.47, 5.96], [0.6, 4.43, 5.96], [3.0, 5.35, 6.9], [1.8, 2.39, 6.91], [0.6, 0.45, 7.94], [4.19, 3.4, 7.95], [1.79, 4.32, 8.89], [3.0, 1.38, 8.91], [0.6, 2.3, 9.95], [4.2, 5.25, 9.93], [3.0, 3.26, 10.79], [1.79, 0.3, 10.79], [4.16, 1.24, 11.95], [0.62, 4.21, 11.93], [1.78, 0.3, 13.1], [3.0, 3.27, 13.09], [0.59, 2.3, 13.94], [4.19, 5.25, 13.96], [1.78, 4.33, 14.99], [2.99, 1.38, 14.98], [4.17, 3.41, 15.96], [0.59, 0.44, 15.95], [1.79, 2.39, 16.98], [2.98, 5.36, 16.99], [0.59, 4.43, 17.94], [4.17, 1.47, 17.95], [1.78, 0.56, 18.9], [2.98, 3.52, 18.9], [4.18, 5.47, 19.94], [0.59, 2.51, 19.94], [3.0, 1.58, 20.89], [1.78, 4.53, 20.89], [3.0, 7.5, 3.02], [1.78, 10.46, 3.02], [0.6, 8.43, 3.97], [4.19, 11.39, 3.97], [3.0, 9.44, 5.01], [1.79, 6.48, 5.01], [4.19, 7.4, 5.96], [0.61, 10.36, 5.96], [3.0, 11.28, 6.91], [1.8, 8.32, 6.91], [0.62, 6.36, 7.95], [4.2, 9.34, 7.96], [1.8, 10.28, 8.9], [3.03, 7.3, 8.89], [0.68, 8.25, 9.87], [4.18, 11.19, 9.95], [3.01, 9.18, 10.77], [1.83, 6.2, 10.75], [4.16, 7.16, 11.94], [0.63, 10.14, 11.93], [1.89, 6.15, 13.06], [3.01, 9.2, 13.08], [0.72, 8.19, 14.04], [4.16, 11.18, 13.95], [1.77, 10.26, 14.98], [2.97, 7.3, 14.97], [4.18, 9.33, 15.94], [0.6, 6.36, 15.99], [1.78, 8.32, 17.0], [2.97, 11.27, 16.99], [0.6, 10.37, 17.96], [4.18, 7.4, 17.94], [1.78, 6.48, 18.9], [2.99, 9.44, 18.9], [4.18, 11.39, 19.94], [0.59, 8.43, 19.94], [3.0, 7.5, 20.89], [1.77, 10.46, 20.89], [7.78, 7.5, 3.02], [6.56, 10.46, 3.02], [5.37, 8.43, 3.97], [8.97, 11.39, 3.97], [7.78, 9.43, 5.0], [6.57, 6.48, 5.01], [8.97, 7.39, 5.95], [5.38, 10.36, 5.96], [7.78, 11.27, 6.91], [6.58, 8.32, 6.91], [5.38, 6.37, 7.95], [8.98, 9.31, 7.94], [6.56, 10.26, 8.91], [7.78, 7.3, 8.91], [5.39, 8.22, 9.94], [8.97, 11.09, 9.85], [7.77, 9.17, 10.79], [6.56, 6.21, 10.78], [8.92, 7.14, 11.94], [5.41, 10.11, 11.94], [6.55, 6.22, 13.1], [7.75, 9.15, 13.09], [5.37, 8.22, 13.96], [8.94, 11.08, 14.0], [6.57, 10.27, 14.99], [7.77, 7.28, 14.99], [8.96, 9.32, 15.94], [5.36, 6.38, 15.94], [6.56, 8.32, 16.98], [7.76, 11.23, 17.05], [5.36, 10.35, 17.95], [8.96, 7.4, 17.94], [6.56, 6.48, 18.91], [7.76, 9.43, 18.91], [8.96, 11.38, 19.94], [5.36, 8.43, 19.94], [7.78, 7.5, 20.89], [6.55, 10.45, 20.89], [-0.99, 7.74, 13.41]]}, "run_times": ["search for forms and paths on the learned potential PET-MAD (193 atoms): 7,429 s on 16 vCPUs (Intel Xeon).", "r²SCAN relaxations of forms, paths and saddles in the DFT code, 51 runs (97 to 193 atoms): 59 to 2,680 s each on 8 vCPUs (AMD EPYC, Intel Xeon).", "search for forms and paths on the learned potential PET-MAD, 25 runs (97 to 193 atoms): 4 to 1,673 s each on 8 vCPUs (AMD EPYC, Intel Xeon).", "r²SCAN single point, with a search for lower electronic states, in the DFT code, 14 runs (192 to 193 atoms): 31 to 41 s each on one H100.", "PBEsol stresses of the perfect crystal, for its lattice, in the DFT code (6 atoms): 76 s on 16 vCPUs (AMD EPYC).", "PBEsol single point, with a search for lower electronic states, in the DFT code, 5 runs (192 to 193 atoms): 23 to 28 s each on one H100.", "RPBE stresses of the perfect crystal, for its lattice, in the DFT code (6 atoms): 59 s on 16 vCPUs (AMD EPYC).", "RPBE single point, with a search for lower electronic states, in the DFT code, 5 runs (192 to 193 atoms): 24 to 29 s each on one H100.", "r²SCAN single point, with a search for lower electronic states, in the DFT code, 5 runs (96 to 97 atoms): 252 to 425 s each on 8 vCPUs (AMD EPYC, AMD EPYC 9755).", "PBEsol single point, with a search for lower electronic states, in the DFT code, 4 runs (96 to 97 atoms): 187 to 397 s each on 8 vCPUs (AMD EPYC).", "RPBE single point, with a search for lower electronic states, in the DFT code, 4 runs (96 to 97 atoms): 163 to 427 s each on 8 vCPUs (AMD EPYC, Intel Xeon)."]}